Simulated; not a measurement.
{"formula": "Ti6Mn5In", "space_group": "Immm", "property": "orbital make-up of the electronic states", "method": {"name": "r²SCAN, with Löwdin's projections of the states", "program": "our DFT code", "known_error": "In our tests on 61 crystals, our DFT code and VASP agreed within 0.05 eV on a centre and 1 point on a share nine times in ten, but another choice of orbitals often changes a share by 10 to 60% of itself, and typically moves a centre by 0.1 eV, or by 0.3 for an early metal's d and 0.7 for a metal's p."}, "notes": ["Our DFT code projects the states on free atoms' orbitals, made orthogonal by Löwdin's method, and our own script averages over energy, so counts and shares are approximate.", "A shell's centre is the mean energy of the middle 80% of its filled states, over all its element's atoms, and its marks are the means around their 10% and 90% points. Its count includes its share of the bonds, so a formally empty shell has one too.", "Energies are from the Fermi level, and states are counted down to −12 eV, or −17 for Ti 3d, In 5s and In 5p. A shell may have gaps between its marks, so its centre is a mean and needn't be a level. Weight in a distant band can pull a mark far out, and the centre too.", "Densities of states are of both spins, and are converged to about 5%, except beside narrow peaks and in dips. Those at the Fermi level are averaged over about 0.1 eV, so beside a steep edge they take in its tail.", "The rest of the states lies in shells that aren't named, such as most elements' outer s, or in no orbital, as between the atoms. Most metals' empty p shells aren't projected on, so their neighbours' counts and shares take in part of that weight.", "These states are calculated without spin–orbit coupling, which would split In 5p.", "The remaining notes are on the crystal's structure and ground state.", "r²SCAN can give a metal moments that are too large, or that the real one lacks, and can choose the wrong order.", "r²SCAN's large moments on Mn made several metals' volumes over 5% too large in our tests."], "values": {"filled_shells": {"Ti 3d": {"electrons_per_atom": 2.9, "centre_eV": -1.67, "lower_mark_eV": -3.4, "upper_mark_eV": -0.4}, "Mn 3d": {"electrons_per_atom": 5.8, "centre_eV": -2.24, "lower_mark_eV": -3.4, "upper_mark_eV": -0.6}, "In 5s": {"electrons_per_atom": 1.3, "centre_eV": -6.41, "lower_mark_eV": -7.8, "upper_mark_eV": -2.7}, "In 5p": {"electrons_per_atom": 2.9, "centre_eV": -2.68, "lower_mark_eV": -4.9, "upper_mark_eV": -0.6}}, "states_at_the_fermi_level_per_eV_per_atom": 0.94, "mean_states_per_eV_per_atom_in_ranges_from_the_fermi_level": {"−1.5 to 0 eV": 0.99, "−0.3 to 0 eV": 0.89, "0 to 0.3 eV": 1.06, "0 to 1.5 eV": 0.95}, "shares_at_the_fermi_level_percent": {"Ti 3d": 49, "Mn 3d": 34, "In 5p": 4, "the rest": 13}, "states_at_the_fermi_level_per_eV_per_atom_of_its_element": {"Ti 3d": 0.92, "Mn 3d": 0.77, "In 5s": 0.037, "In 5p": 0.4}}, "structure": {"cell": {"a": 4.393, "b": 6.419, "c": 13.264}, "sites": [["Ti", "4g", 0, 0.2159, 0], ["Ti", "8l", 0, 0.2666, 0.3285], ["Mn", "2b", 0, 0.5, 0.5], ["Mn", "4i", 0, 0, 0.1727], ["Mn", "4j", 0.5, 0, 0.3346], ["In", "2c", 0.5, 0.5, 0]], "relaxed_in": "r²SCAN", "starting_structure": "a guess, made by putting other elements into a known structure and scaling its cell"}, "ground_state": {"method": "r²SCAN", "program": "our DFT code", "energy_above_hull_meV_per_atom": 51, "magnetic_order": "ferrimagnetic"}, "notes_on_the_results": {"notes": ["Within 1.5 eV of the Fermi level the density of states, per eV and atom and averaged over about 0.1 eV, is highest (1.34) at −0.45 eV. Within 1.5 eV of the Fermi level it is lowest (0.68) at −1.35 eV."]}, "run_times": {"this_property": ["Our DFT code, r²SCAN single point with density of states (12 atoms, 9×9×9 k-mesh, 16×16×16 k-mesh for the density of states, spin-polarised): 2.7 min on 16 vCPUs (AMD EPYC)."]}}